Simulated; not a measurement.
{"series": "Paramagnetic pairs with Hf on a site of In in crystalline InGaZnO₄, with Ga and Zn ordered in rows, at the charge +1", "what_changes": "its partner (a small v is a vacancy)", "about": "These values are gathered from the members' own records, and the series may have further members that aren't given here. A pair of members is compared in the methods that have both. The methods disagree on it if two put it in opposite orders, each by more than any stated margin, and it's otherwise too close to tell if one is within that margin. Signs are counted likewise. A percentage is null where the mean size is within the margin. Agreement between methods doesn't show that they're right.", "quantities": [{"quantity": "the principal hyperfine coupling of ⁶⁹Ga, for the shell and along the axis where it's largest in HSE06, in MHz", "methods_and_checks": ["These are calculated by DFT in VASP, in HSE06, a dielectric-dependent PBE0, r²SCAN and PBEsol, all at HSE06's static structure, with no spin–orbit coupling. Even in the hybrids, a small isotropic part can be off by tens of per cent or more for that reason, as each record's tests on radicals show. Each cell has one k-point. For the same spin density a coupling goes as 1/S. Against measured couplings, HSE06's median error in size was 7% for nuclei other than transition-metal guests' own, which passed our check, and 39% for those, which missed it: d³ and d⁵ ions were too small, and the d⁷ and d⁸ ions of Co, Ni and Cu too large."], "members": [{"member": "Li_Zn, S = 1/2", "note": "on site 1 of In's 2 kinds (6 O at a mean 2.19 Å in the crystal)", "HSE06": -68.2, "DD-PBE0": -67.6, "r²SCAN": -63.6, "PBEsol": -50.9}, {"member": "Zn_Ga, S = 1/2", "note": "on site 1 of In's 2 kinds (6 O at a mean 2.19 Å in the crystal)", "HSE06": -69.4, "DD-PBE0": -68.8, "r²SCAN": -65.7}]}, {"quantity": "the principal hyperfine coupling of ¹¹⁵In, for the shell and along the axis where it's largest in HSE06, in MHz", "methods_and_checks": ["These are calculated by DFT in VASP, in HSE06, a dielectric-dependent PBE0, r²SCAN and PBEsol, all at HSE06's static structure, with no spin–orbit coupling. Even in the hybrids, a small isotropic part can be off by tens of per cent or more for that reason, as each record's tests on radicals show. Each cell has one k-point. For the same spin density a coupling goes as 1/S. Against measured couplings, HSE06's median error in size was 7% for nuclei other than transition-metal guests' own, which passed our check, and 39% for those, which missed it: d³ and d⁵ ions were too small, and the d⁷ and d⁸ ions of Co, Ni and Cu too large."], "members": [{"member": "Li_Zn, S = 1/2", "note": "on site 1 of In's 2 kinds (6 O at a mean 2.19 Å in the crystal)", "HSE06": -13.2, "DD-PBE0": -12.7, "r²SCAN": -24.6, "PBEsol": -22.7}, {"member": "Zn_Ga, S = 1/2", "note": "on site 1 of In's 2 kinds (6 O at a mean 2.19 Å in the crystal)", "HSE06": -13.6, "DD-PBE0": -13.3, "r²SCAN": -16.2}]}, {"quantity": "the principal hyperfine coupling of ¹⁷O, for the shell and along the axis where it's largest in HSE06, in MHz", "methods_and_checks": ["These are calculated by DFT in VASP, in HSE06, a dielectric-dependent PBE0, r²SCAN and PBEsol, all at HSE06's static structure, with no spin–orbit coupling. Even in the hybrids, a small isotropic part can be off by tens of per cent or more for that reason, as each record's tests on radicals show. Each cell has one k-point. For the same spin density a coupling goes as 1/S. Against measured couplings, HSE06's median error in size was 7% for nuclei other than transition-metal guests' own, which passed our check, and 39% for those, which missed it: d³ and d⁵ ions were too small, and the d⁷ and d⁸ ions of Co, Ni and Cu too large."], "members": [{"member": "Li_Zn, S = 1/2", "note": "on site 1 of In's 2 kinds (6 O at a mean 2.19 Å in the crystal)", "HSE06": -300.0, "DD-PBE0": -300.0, "r²SCAN": -274.0, "PBEsol": -156.0}, {"member": "Zn_Ga, S = 1/2", "note": "on site 1 of In's 2 kinds (6 O at a mean 2.19 Å in the crystal)", "HSE06": -305.0, "DD-PBE0": -305.0, "r²SCAN": -294.0}]}, {"quantity": "the principal hyperfine coupling of ⁶⁷Zn, for the shell and along the axis where it's largest in HSE06, in MHz", "methods_and_checks": ["These are calculated by DFT in VASP, in HSE06, a dielectric-dependent PBE0, r²SCAN and PBEsol, all at HSE06's static structure, with no spin–orbit coupling. Even in the hybrids, a small isotropic part can be off by tens of per cent or more for that reason, as each record's tests on radicals show. Each cell has one k-point. For the same spin density a coupling goes as 1/S. Against measured couplings, HSE06's median error in size was 7% for nuclei other than transition-metal guests' own, which passed our check, and 39% for those, which missed it: d³ and d⁵ ions were too small, and the d⁷ and d⁸ ions of Co, Ni and Cu too large."], "members": [{"member": "Li_Zn, S = 1/2", "note": "on site 1 of In's 2 kinds (6 O at a mean 2.19 Å in the crystal)", "HSE06": -19.7, "DD-PBE0": -19.6, "r²SCAN": -22.9, "PBEsol": -15.9}, {"member": "Zn_Ga, S = 1/2", "note": "on site 1 of In's 2 kinds (6 O at a mean 2.19 Å in the crystal)", "HSE06": -13.4, "DD-PBE0": -13.3, "r²SCAN": -15.2}]}]}